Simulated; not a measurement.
{"formula": "Li2MnSiSe4", "space_group": "Pmn2_1", "property": "effective masses", "method": {"name": "r²SCAN without spin–orbit coupling or phonons, as the bare bands' conductivity masses, averaged over each edge's carriers at 300 K", "program": "The DFT code and BoltzTraP2 26.3.1", "known_error": "We have no test on magnets, whose masses depend strongly on the functional."}, "notes": ["A carrier's mass is the harmonic mean over directions.", "The distance to the next band is the least at one k-point, among the states within 0.1 eV of the edge.", "The masses are averaged over magnetic domains.", "The moments are held in their order, which a real crystal may have lost at 300 K. Another order, even of nearly the same energy, can halve or double a heavy mass.", "The remaining notes are on the crystal's structure and ground state.", "r²SCAN can choose the wrong magnetic order, or give one to a crystal that really has none."], "caution": "The crystal's structure or ground state is in some doubt; see the notes after the results.", "values": {"electron_mass_mₑ": 1.8, "electron_masses_by_direction_mₑ": {"along a": 0.99, "along b": 2.5, "along c": 4.2}, "electron_density_of_states_mass_mₑ": 2.0, "effective_density_of_conduction_states_at_300_K_per_cm3": 6.9e+19, "distance_to_the_next_conduction_band_of_its_spin_eV": 0.02, "hole_mass_mₑ": 2.2, "hole_masses_by_direction_mₑ": {"along c": 1.3, "along b": 3.2, "along a": 3.7}, "hole_density_of_states_mass_mₑ": 2.7, "effective_density_of_valence_states_at_300_K_per_cm3": 1.1e+20, "distance_to_the_next_valence_band_of_its_spin_eV": 0.0}, "structure": {"cell": {"a": 7.932, "b": 7.139, "c": 6.604}, "sites": [["Li", "4b", 0.2453, 0.1723, 0], ["Mn", "2a", 0, 0.3529, 0.4951], ["Si", "2a", 0, 0.6697, 0.9988], ["Se", "2a", 0, 0.3705, 0.8817], ["Se", "2a", 0, 0.6774, 0.3439], ["Se", "4b", 0.2329, 0.8274, 0.886]], "relaxed_in": "r²SCAN", "starting_structure": "a guess, made by putting other elements into another crystal's structure, and relaxing or resizing it with learned potentials"}, "ground_state": {"method": "r²SCAN", "program": "dft", "energy_above_hull_meV_per_atom": 0, "magnetic_order": "antiferromagnetic"}, "notes_on_the_results": {"notes": ["The magnetic cell is twice as large as the crystal's primitive cell. That folds the bands, so the next band can be the same one, brought from another wavevector.", "The remaining notes are on the crystal's structure and ground state.", "Without a U, the gap in r²SCAN of a compound with moments on an open d shell can be several times too narrow."]}, "run_times": {"this_property": ["r²SCAN single point with band energies, 7 runs (32 atoms, 54 k-points, spin-polarised): from 65 s (bands at 1 k-point) to 27 min (bands at 320 k-points) on 16 vCPUs, summing to 55 min.", "BoltzTraP2, band interpolation and Boltzmann transport (32 atoms, 24 bands, 454 irreducible k-points): 16 s on 4 vCPUs (AMD EPYC).", "Together these used 15 vCPU-hours."]}}